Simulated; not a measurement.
{"title": "Ordered monolayers of R–CH=CH₂ (R = butyl) on diamond(111), with one H on each top C atom", "method": "Plane-wave PAW DFT in VASP 6.6.1, at 0 K with no vibrations. rev-vdW-DF2 relaxed the structures, and r²SCAN+rVV10, optB88-vdW and BEEF-vdW are single points on those. The three vdW-DFs use VASP's recommended PAW datasets at 500 eV, and r²SCAN+rVV10 harder ones at 600 eV. The single points have real-space projectors, a dipole correction and on a metal a finer mesh of k-points than the relaxations. Smearing is Gaussian, of 0.15 eV on a metal and otherwise 0.03, and energies are extrapolated to none. At each density, rigid molecules with extended chains were packed from random starts, the learned potential PET-MAD-S with D3 relaxed and varied the best of those, and DFT relaxed the lowest few. The free molecule is the lowest of up to four conformers, with its chain extended.", "known_errors": "This kind of calculation missed our marks against measured monolayers, each of which was compared at its measured density, or else at the one with the lowest energy per molecule. For 33 layers the change of work function was off by 0.5 to 0.6 eV (69 to 87%, by the functional), mostly too negative, which is about as poor as guessing one value. Only 8 of those were measured from a clean face, and there rev-vdW-DF2 was off by 0.4 eV (56%). The tilts of 22 were off by 23° (109%), mostly too large. The thicknesses of 13 were off by 18%, and the densities of 18 by 19%, both mostly too small. The energies are unchecked. A second, harder search of 55 random layers found a packing over 0.1 eV lower for 3 of them, by up to 0.3 eV (16%). It moved their changes of work function, which depend strongly on the packing, by about 0.14 eV (12%) on average, and by up to 1.6 eV. Finer k-points moved 16 layers' energies by at most 0.02 eV (0.3% on average). The layer is a perfect crystal with at most three molecules in its cell, on a flat face. So small a cell can space the heads unevenly, which overstates a layer's crowding. A real layer has disordered chains, domains and pinholes, and may rebuild the face, as thiolates do on Cu, Ag and Au by binding adatoms. The search started from the stated form of the head, with acidic protons free to move, so another form may be lower. No barrier to forming the layer, or to its falling apart, was calculated. The energies leave out the entropy that a gas loses on binding, and any solvent, so they don't by themselves say which density forms. ", "face": {"name": "diamond(111), with one H on each top C atom", "made": "The slab was cut from the bulk crystal, with 3 bilayers and an H-capped back. The lowest bilayer and its H are held. It keeps the lattice constants of r²SCAN+rVV10, and was relaxed again in each layer's own cell."}, "molecule": {"formula": "C₆H₁₂", "smiles": "C=CCCCC", "R": "butyl"}, "equation": "C–H* + R–CH=CH₂ → C–CH₂CH₂R*", "notation": "* marks what is on the face, and a negative energy is downhill from the clean face and the gas. A tilt is from the face's normal, and the thickness runs from the clean face's highest atom to each molecule's highest, both other than H, and is averaged over the cell's molecules. The change of work function is that of the vacuum level over the face, against that under the slab. It leaves out band bending.", "layers": [{"molecules_per_nm²": 5.21, "area_per_molecule_Å²": 19.2, "molecules_in_the_cell": 2, "k_points": "2×4", "energy_of_the_equation_per_molecule_eV": {"rev-vdW-DF2": -0.63, "r²SCAN+rVV10": -0.7, "optB88-vdW": -0.75, "BEEF-vdW": -0.18}, "energy_per_area_in_rev-vdW-DF2_eV_per_nm²": -3.3, "change_of_work_function_eV": {"rev-vdW-DF2": -0.46, "r²SCAN+rVV10": -0.42, "optB88-vdW": -0.44, "BEEF-vdW": -0.43}, "tilt_of_each_tail_degrees": [14, 13], "thickness_Å": 7.9, "gauche_bonds_within_the_cell's_tails": 0, "each_molecule's_bonds_to_the_face_Å": ["C–C 1.58", "C–C 1.59"], "packings_relaxed_with_the_potential": 80, "DFT's_other_packings_above_it_eV_per_molecule": [0.02, 0.03]}, {"molecules_per_nm²": 4.56, "area_per_molecule_Å²": 21.9, "molecules_in_the_cell": 1, "k_points": "3×4", "energy_of_the_equation_per_molecule_eV": {"rev-vdW-DF2": -0.66, "r²SCAN+rVV10": -0.71, "optB88-vdW": -0.77, "BEEF-vdW": -0.27}, "energy_per_area_in_rev-vdW-DF2_eV_per_nm²": -3.0, "change_of_work_function_eV": {"rev-vdW-DF2": -0.44, "r²SCAN+rVV10": -0.39, "optB88-vdW": -0.41, "BEEF-vdW": -0.41}, "tilt_of_each_tail_degrees": [22], "thickness_Å": 7.6, "gauche_bonds_within_the_cell's_tails": 0, "each_molecule's_bonds_to_the_face_Å": ["C–C 1.59"], "packings_relaxed_with_the_potential": 67, "DFT's_other_packings_above_it_eV_per_molecule": [0.03, 0.03]}, {"molecules_per_nm²": 3.65, "area_per_molecule_Å²": 27.4, "molecules_in_the_cell": 1, "k_points": "3×4", "energy_of_the_equation_per_molecule_eV": {"rev-vdW-DF2": -0.6, "r²SCAN+rVV10": -0.66, "optB88-vdW": -0.72, "BEEF-vdW": -0.18}, "energy_per_area_in_rev-vdW-DF2_eV_per_nm²": -2.2, "change_of_work_function_eV": {"rev-vdW-DF2": -0.29, "r²SCAN+rVV10": -0.25, "optB88-vdW": -0.28, "BEEF-vdW": -0.29}, "tilt_of_each_tail_degrees": [62], "thickness_Å": 6.1, "gauche_bonds_within_the_cell's_tails": 0, "each_molecule's_bonds_to_the_face_Å": ["C–C 1.59"], "packings_relaxed_with_the_potential": 66, "DFT's_other_packings_above_it_eV_per_molecule": [0.03, 0.06]}], "between_the_densities": {"molecules_per_nm²_with_the_lowest_energy_per_molecule": {"rev-vdW-DF2": 4.56, "r²SCAN+rVV10": 4.56, "optB88-vdW": 4.56, "BEEF-vdW": 4.56}, "one_density_is_within_0.05_eV_of_the_lowest_in_every_method": true, "energy_of_each_added_molecule_eV": {"from 3.65 to 4.56 per nm²": {"rev-vdW-DF2": -0.9, "r²SCAN+rVV10": -0.9, "optB88-vdW": -1.0, "BEEF-vdW": -0.6}, "from 4.56 to 5.21 per nm²": {"rev-vdW-DF2": -0.4, "r²SCAN+rVV10": -0.6, "optB88-vdW": -0.6, "BEEF-vdW": 0.5}}, "note": "An added molecule's energy is a small difference between two layers, which magnifies their errors several times."}, "structure_of_one_layer": {"molecules_per_nm²": 3.65, "cell_Å": [[-6.288, 2.178, 0.0], [0.0, -4.357, 0.0], [0.0, 0.0, 36.0]], "atoms_Å": ["C -3.77 0.73 2.10 held", "H -3.77 0.73 1.00 held", "C -5.03 0.00 2.61 held", "C -2.52 -0.00 4.16", "C -3.78 -0.73 4.69", "C -1.26 -0.72 6.19", "C -2.50 -1.46 6.69", "H -2.42 -1.48 7.79", "C -5.03 -1.45 2.10 held", "H -5.03 -1.45 1.00 held", "C 0.00 0.00 2.61 held", "C -3.78 -2.18 4.16", "C -5.03 1.46 4.69", "C -2.52 -2.91 6.20", "C -3.77 0.73 6.72", "H -3.74 0.75 7.82", "C -1.26 -3.63 2.10 held", "H -1.26 -3.63 1.00 held", "C -2.52 0.00 2.61 held", "C 0.00 0.00 4.16", "C -1.26 -0.72 4.66", "C -5.03 1.46 6.25", "C -0.02 -1.45 6.69", "H -0.09 -1.44 7.79", "C -2.52 -1.45 2.10 held", "H -2.52 -1.45 1.00 held", "C -3.77 -2.18 2.61 held", "C -1.26 -2.18 4.16", "C -2.52 -2.91 4.67", "C 0.00 -2.91 6.24", "C -1.27 -3.63 6.70", "H -1.31 -3.65 7.81", "C 0.00 -1.45 2.10 held", "H 0.00 -1.45 1.00 held", "C -1.26 -2.18 2.61 held", "C -5.03 0.00 4.17", "C 0.01 -2.91 4.68", "C -3.77 -0.73 6.25", "C -5.02 -1.45 6.81", "C -5.13 -1.43 8.40", "C -3.97 -1.41 9.41", "C -4.49 -1.09 10.82", "C -3.48 -1.41 11.93", "C -2.06 -0.90 11.68", "C -1.13 -1.16 12.87", "H -5.75 -0.56 8.67", "H -5.75 -2.29 8.70", "H -3.43 -2.37 9.43", "H -3.22 -0.64 9.17", "H -5.43 -1.66 11.00", "H -4.77 -0.02 10.86", "H -3.85 -1.00 12.88", "H -3.44 -2.51 12.07", "H -1.64 -1.39 10.78", "H -2.08 0.18 11.45", "H -0.10 -0.82 12.67", "H -1.09 -2.24 13.10", "H -1.49 -0.64 13.77"]}, "run_times": ["rev-vdW-DF2 relaxation of a molecule in VASP, with the learned potential PET-MAD-S choosing the steps, 2 runs (18 atoms): 209 to 365 s each on 32 vCPUs (AMD EPYC).", "single points of a molecule in VASP, in rev-vdW-DF2, optB88-vdW, BEEF-vdW (18 atoms): 253 s on 32 vCPUs (AMD EPYC).", "single points of a molecule in VASP, in r²SCAN+rVV10 (18 atoms): 508 s on 32 vCPUs (AMD EPYC).", "search over packings with the learned potential PET-MAD-S and D3 (92 atoms): 355 s on 32 vCPUs (AMD EPYC).", "rev-vdW-DF2 relaxation in VASP, with the learned potential PET-MAD-S choosing the steps, 8 runs (56 to 92 atoms): 194 to 548 s each on 32 vCPUs (AMD EPYC).", "single points in VASP, in rev-vdW-DF2, optB88-vdW, BEEF-vdW, 3 runs (56 to 92 atoms): 273 to 603 s each on 32 vCPUs (AMD EPYC).", "single points in VASP, in r²SCAN+rVV10, 6 runs (32 to 92 atoms): 151 to 618 s each on 32 vCPUs (AMD EPYC, Intel Xeon).", "single points in VASP, in rev-vdW-DF2, with spin, 2 runs (58 to 92 atoms): 198 to 343 s each on 32 vCPUs (AMD EPYC, Intel Xeon).", "search over packings with the learned potential PET-MAD-S and D3, 2 runs (50 to 58 atoms): 173 to 399 s each on 16 vCPUs (AMD EPYC, Intel Xeon).", "rev-vdW-DF2 relaxation in VASP, with the learned potential PET-MAD-S choosing the steps, 8 runs (32 to 50 atoms): 269 to 446 s each on 16 vCPUs (AMD EPYC, Intel Xeon).", "single points in VASP, in rev-vdW-DF2, optB88-vdW, BEEF-vdW, 3 runs (32 to 50 atoms): 327 to 378 s each on 16 vCPUs (AMD EPYC, Intel Xeon).", "single points in VASP, in rev-vdW-DF2, with spin (50 atoms): 308 s on 16 vCPUs (AMD EPYC)."]}